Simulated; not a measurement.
{"reaction": "InCp3 → InCp2 + Cp", "what": "Loss of Cp from tris(cyclopentadienyl)indium as a radical, in the gas", "ligands": {"Cp": "cyclopentadienyl"}, "about": "Each species is calculated as one uncharged molecule in vacuum, in its lowest form found, whatever its form in a real solid, liquid or vapour. Molecules are chosen to fill series, and some have never been made.", "series": ["Loss of Cp from MCp3 as a radical, in the gas", "Loss of X from InX3 as a radical, in the gas", "Loss of Cp from InCpZ2 as a radical, in the gas"], "method": {"program": "The DFT code, in Gaussian basis sets, with all electrons and scalar relativity (X2C).", "structures": "Shapes, conformers and spins were searched with the learned potential OrbMol-v2. The lowest few of each spin were then relaxed in PBE0-D3(BJ), which also gave the harmonic vibrations. That used x2c-TZVPPall on C and H, and the energies' basis on other atoms."}, "no_result": "No intact minimum of InCp2 was found: in PBE0-D3(BJ) it rearranged as it relaxed, with 1 C–In bond broken.", "run_times": ["search over shapes, conformers and spins, with the learned potential OrbMol-v2, 3 runs (10 to 31 atoms): 20 to 233 s each on 4 vCPUs (AMD EPYC).", "PBE0-D3(BJ) relaxations and vibrations, in the DFT code (31 atoms): 645 s on 16 vCPUs (AMD EPYC).", "single points in four functionals, with PBE0's charges and bond orders, in the DFT code (31 atoms): 224 s on 16 vCPUs (AMD EPYC).", "PBE0-D3(BJ) relaxations and vibrations, in the DFT code (21 atoms): 559 s on 8 vCPUs (AMD EPYC).", "PBE0-D3(BJ) relaxations and vibrations, in the DFT code (10 atoms): 28 s on 4 vCPUs (AMD EPYC).", "single points in four functionals, with PBE0's charges and bond orders, in the DFT code (10 atoms): 54 s on 4 vCPUs (AMD EPYC)."]}